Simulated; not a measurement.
{"property": "local vibrational modes of a defect", "host": "zinc-blende GaAs", "formula": "GaAs", "defect": "Si on a site of As paired with Sn on a site of Ga", "symbol": "Si_As–Sn_Ga", "charge": "0", "space_group_of_the_host": "F-43m", "series": ["Local modes of Si on a site of As paired with another defect, in zinc-blende GaAs", "Local modes of Si_As–Sn_Ga in zinc-blende GaAs, by charge", "Local modes of Si_As–Sn_Ga(0) across hosts"], "method": "Every value is calculated by DFT, and not measured, in the plane-wave PAW program VASP 6.6.1, and is in the meta-GGA r²SCAN unless it's under another method's name. The cell has 64 sites, on the lattice of r²SCAN in our DFT code, with a shifted 2×2×2 k-mesh, a cutoff of 500 eV and the PAW files As_GW, Ga_d_GW, Si and Sn_d. Each run began with a rough one in PBEsol. The form and spin that it starts from were the lowest at this charge in HSE06, in a search of many sites, shapes and spins in our DFT code, on an earlier build, in which this charge is stable for some Fermi levels. That leaves out states whose carrier spreads into the host's bands. Such a search misses a lower form in about 4% of cases. r²SCAN relaxed that start, and moved the light atom (Si#1) by ±0.02 Å along three axes. The other force constants began as the perfect supercell's in r²SCAN, with guessed springs for new bonds. Those that a local mode needs were then calculated, by further moves along it, until at least 95% of it lay along calculated moves. That analysis is by our own code. To compare methods, r²SCAN, the screened hybrid HSE06 and the GGAs PBEsol and RPBE were each set to relax the defect in a cell of 64 sites with one k-point, and to move it there along the highest of those modes, up to three (only the highest of a degenerate set), allowing for a small change in their shape. All keep that one lattice. Each method's own would change its values. There is no dispersion term, spin–orbit coupling, temperature or zero-point expansion of the lattice.", "lab_check": "For modes of heavier atoms, r²SCAN passed a check against 45 measured lines in semiconductors, with none in an oxide. It found no mode for one. Its harmonic values of the rest were 2.0% off on average and 9% at worst, and its changes between defects in one host were 8% off, with the right sign in 269 of the 270 that were over 3%. HSE06 was about 2% off, and PBEsol and RPBE 3 to 4% too low. Over both H and heavier atoms, 45 isotope shifts were 4.6% off. Most of the measured lines were read in abstracts, reviews and tables, and no mode in a gap of the host's bands was among them.", "known_error": "No larger cell was tried in this host. In silicon, a cell of this size with this k-mesh mostly gave wavenumbers up to 3% lower than one of 216 sites, and another structure for H beside Pt or Ag. Harder PAW files at 950 eV changed 115 defects' modes by 0.5% on average and 7% at most. Moving every atom changed three defects' by at most 0.2%. A mode near a band's edge can count as local in one cell and not in another, and one can be missed if it's weakly localised, above all in a gap, or if it lies mostly on a displaced neighbour. Under 1,000 cm⁻¹ HSE06's values, which come from its forces, are now and then rough. ", "definitions": "A local mode here lies outside the perfect crystal's phonon bands (over 1% above their top, or in a gap and 2.5% clear of them), and has at least 30% of its kinetic energy on the light atoms and their neighbours. The defect's other atoms may have modes of their own, which are given apart, and only where they were calculated and lie over 2% above the bands. The point group is that of the atoms within about 3 Å of the defect, to 0.05 Å. Modes that it makes degenerate are given as one, at their mean, since the cell's shape and its k-points can split them, and can lower the point group too. Wavenumbers are harmonic unless they're called anharmonic, and are for each element's commonest isotope. Whether a mode shows in infrared absorption or Raman scattering isn't calculated. A light atom's force constants and own wavenumbers are with every other atom held, along its three principal axes, and aren't lines of a spectrum. Its quartiles are those of the wavenumbers among which its kinetic energy along that axis is shared once all atoms move. Inside the host's bands these are rough, since they rest mostly on the perfect crystal's force constants, and are no sharp lines. A small v is a vacancy.", "structure_in_r²SCAN": {"shape": "One Si lies on a 4-fold site of As, with 3 Ga at 2.37 Å and 1 Sn at 2.53 Å. One Sn lies on a 4-fold site of Ga, with 1 Si at 2.53 Å and 3 As at 2.61 Å. Those two atoms are 2.53 Å apart.", "point_group": "C3v", "atoms_Å": {"Si#1": "0.000 0.000 0.000", "Ga#2": "1.308 -1.488 1.307", "Ga#3": "1.308 1.307 -1.488", "Ga#4": "-1.490 1.306 1.307", "Sn#5": "-1.463 -1.463 -1.462"}, "largest_force_left_eV/Å": 0.007}, "electrons_in_r²SCAN": {"net_spin_μB": 0, "least_gap_within_one_spin_at_the_k_point_eV": 1.63, "energies_of_other_net_spins_above_it_unrelaxed_with_64_sites_and_one_k_point_eV": {"2 μB": 1.59}}, "top_of_the_host's_phonon_bands_in_r²SCAN": "285 cm⁻¹, from the force constants of a perfect cell of 216 sites. Those lack the long-range field of the longest longitudinal optical waves, which may lie higher, or in a gap. Without that field a gap among the optical bands can also close, and a mode in it then isn't listed.", "local_modes": [{"r²SCAN_wavenumber_cm⁻¹": 398, "degeneracy": 2, "split_in_this_cell_into_cm⁻¹": [398, 398], "lies": "39% above the host's phonon bands", "shares_of_its_kinetic_energy": {"Si#1": 0.79, "Ga#3": 0.07, "Ga#2": 0.07, "Ga#4": 0.07}, "isotopes_in_r²SCAN": [{"change": "³⁰Si in place of ²⁸Si at Si#1", "wavenumber_cm⁻¹": 387, "shift_cm⁻¹": -10.6}], "by_method_with_64_sites_and_one_k_point_cm⁻¹": {"r²SCAN": 403, "HSE06": 403, "PBEsol": 390, "RPBE": 402}, "methods'_range_as_%_of_their_mean": 3.2}, {"r²SCAN_wavenumber_cm⁻¹": 367, "degeneracy": 1, "lies": "29% above the host's phonon bands", "motion": "It mainly stretches Sn#5–Si#1.", "shares_of_its_kinetic_energy": {"Si#1": 0.83, "Sn#5": 0.1, "Ga#4": 0.02}, "moves_for_a_longest_of_1": {"Si#1": "0.57 0.58 0.58", "Ga#2": "-0.06 0.05 -0.06", "Ga#3": "-0.06 -0.06 0.05", "Ga#4": "0.05 -0.06 -0.06", "Sn#5": "-0.10 -0.10 -0.10"}, "changes_of_bonds_with_those_moves": {"Si#1–Ga#3": -0.37, "Si#1–Ga#4": -0.37, "Si#1–Ga#2": -0.37, "Si#1–Sn#5": 1.17}, "direction_of_Si#1's_move": "0° from a ⟨111⟩ direction", "isotopes_in_r²SCAN": [{"change": "³⁰Si in place of ²⁸Si at Si#1", "wavenumber_cm⁻¹": 357, "shift_cm⁻¹": -10.3}], "by_method_with_64_sites_and_one_k_point_cm⁻¹": {"r²SCAN": 372, "HSE06": 375, "PBEsol": 359, "RPBE": 368}, "methods'_range_as_%_of_their_mean": 4.5}], "light_atoms_in_r²SCAN": [{"atom": "Si#1", "neighbours_Å": {"Ga#3": 2.373, "Ga#4": 2.373, "Ga#2": 2.373, "Sn#5": 2.534}, "principal_axes": [{"axis": "0.75 -0.09 -0.65", "force_constant_eV/Å²": 13.3, "own_wavenumber_cm⁻¹": 360, "quartiles_cm⁻¹": [400, 400, 400]}, {"axis": "0.32 -0.81 0.49", "force_constant_eV/Å²": 13.3, "own_wavenumber_cm⁻¹": 360, "quartiles_cm⁻¹": [400, 400, 400]}, {"axis": "0.57 0.58 0.58", "force_constant_eV/Å²": 11.9, "own_wavenumber_cm⁻¹": 340, "quartiles_cm⁻¹": [370, 370, 370]}]}], "bonds_by_method_with_64_sites_and_one_k_point_Å": {"mean from Si#1 to Ga#3, Ga#4 and Ga#2": {"r²SCAN": 2.374, "HSE06": 2.378, "PBEsol": 2.373, "RPBE": 2.368}}, "host_crystal": {"primitive_cell_Å": ["2.8340 -2.8341 0.0000", "-2.8340 0.0000 -2.8340", "2.8340 2.8341 0.0000"], "supercell_matrices": {"64 sites": [[2, 4, 2], [2, 0, 2], [2, 0, -2]]}}, "run_times": ["r²SCAN relaxation, force constants and local modes, in VASP, in the small cell, on a 2×2×2 k-mesh (64 atoms): 2,438 s on 32 vCPUs (AMD EPYC).", "r²SCAN relaxation and displacements, in VASP, in the small cell (64 atoms): 720 s on 16 vCPUs (AMD EPYC).", "HSE06 relaxation and displacements, in VASP, in the small cell (64 atoms): 1,305 s on 32 vCPUs (AMD EPYC).", "PBEsol relaxation and displacements, in VASP, in the small cell (64 atoms): 238 s on 16 vCPUs (AMD EPYC).", "RPBE relaxation and displacements, in VASP, in the small cell (64 atoms): 484 s on 16 vCPUs (AMD EPYC).", "r²SCAN single point at another spin, in VASP, in the small cell (64 atoms): 165 s on 32 vCPUs (AMD EPYC)."]}